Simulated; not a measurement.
{"formula": "Na8GeP4", "space_group": "Fd-3m", "property": "Bader charges", "method": {"name": "r²SCAN, with Bader's analysis of the density", "program": "our DFT code", "known_error": "In our tests on over 100 crystals, our DFT code's and VASP's mean charges of an element differed by 0.01 e in the median, and by about 0.3 e at most, in perchlorates, where our DFT code's match a calculation with all the electrons."}, "notes": ["A Bader charge is not an oxidation state: in a salt it's usually smaller, and in an alloy it also counts how the atoms share the space.", "Our own script averages the atoms' charges, and gives any maximum of the density on a bond between two like atoms of a non-metal or metalloid to those atoms."], "values": {"mean_charges_e": {"Na": 0.8, "Ge": 0.52, "P": -1.74}, "mean_basin_volumes_Å3": {"Na": 10.9, "Ge": 16.4, "P": 47.9}}, "structure": {"origin_choice": 2, "cell": {"a": 13.375}, "sites": [["Na", "16c", 0, 0, 0], ["Na", "48f", 0.4, 0.125, 0.125], ["Ge", "8a", 0.125, 0.125, 0.125], ["P", "32e", 0.2288, 0.2288, 0.2288]], "relaxed_in": "r²SCAN", "starting_structure": "a guess, made by putting other elements into another crystal's structure, and relaxing or resizing it with learned potentials"}, "ground_state": {"method": "r²SCAN", "program": "our DFT code", "energy_above_hull_meV_per_atom": 0, "magnetic_order": "none"}, "notes_on_the_results": {"notes": ["The remaining notes are on the crystal's structure and ground state.", "At its size, the gap in r²SCAN is typically 20 to 40% too narrow, by our tests, and can be under half the real one."]}, "run_times": {"this_property": ["Our DFT code, r²SCAN single point with Bader charges (26 atoms, 4×4×4 k-mesh): 32 s on 4 vCPUs (Intel Xeon)."]}}